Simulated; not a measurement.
{"reaction": "Ni(dmap)2 + (CH3)2NNH2 → Ni(CH3N(CH3)NH)(dmap) + Hdmap", "what": "Protolysis in the gas: the CH3N(CH3)NH of (CH3)2NNH2 takes the place of dmap on Ni, and that leaves with its H.", "abbreviations": {"Hdmap": "1-dimethylamino-2-propanol, C5H13NO", "dmap": "1-dimethylamino-2-propoxide, C5H12NO"}, "about": "One reaction of two uncharged molecules in the gas. The first is a precursor for atomic layer or chemical vapour deposition, a fragment of one or the product of its earlier exchanges, and the other a co-reactant, etchant, by-product or radical that it may meet. Such reactions run where doses overlap, and are only analogues of those on a surface. The reaction was listed by rule, so the same pair may react faster in another way, and its molecules may never have been made. Each is taken as a monomer, though some, such as BH3 and many of Al's, dimerise. Formulas show which atoms are joined, and no multiple bonds.", "method": {"program": "PySCF 2.15.1, in Gaussian basis sets with density fitting. Elements beyond Kr have scalar-relativistic core potentials, and lighter ones no relativity.", "search": "The learned potential OrbMol-v2 searched each molecule's shapes, conformers and spins. It sought the path from random guesses with the bonds half made, and by drawing the free molecules together, and followed each saddle down on both sides. Isomers of one complex are taken to interconvert freely.", "structures": "The lowest few forms of each molecule and the lowest path's saddles were relaxed in ωB97X-D3(BJ), in def2-TZVP with def2-SVP on C and H. So were that path's intermediates, and the reactants' complex and the deepest one where the potential binds them by over 34 kJ/mol, in one whole spin. That functional also gave the harmonic vibrations (by finite differences), the dipoles, the Mayer bond orders and the Hirshfeld charges, whose free atoms are spherical, spin-restricted Hartree–Fock ones. A structure that is marked as repeated is ωB97X-V's instead, as are its vibrations.", "energies": "Single points on those structures in def2-TZVPD, with no counterpoise correction. ωB97M-V is the main method, and each molecule has the spin that is lowest in it. Open shells are unrestricted, and so is a singlet saddle, pair's complex or molecule with a partly filled d shell, where ωB97X-D3(BJ) finds that lower. Those states were tested for stability only in that functional, from which the others start. The d⁰ molecules of Cr, Ru and Os were tested too, unless a doubt says otherwise, but are taken as open shells only where all four functionals prefer that by 8 kJ/mol or more, since exact exchange favours it. Other singlet molecules are restricted and untested. r²SCAN has no exact exchange, and usually puts barriers too low. Spin–orbit coupling is left out, but for the levels of free O, OH and halogen atoms, which are from separate first-order PBE0 runs in our DFT code.", "thermal_terms": "Ideal gases at 1 bar, of rigid rotors with unscaled harmonic vibrations, each in one conformer. The entropy of modes under about 100 cm⁻¹ is damped by Grimme's formula. All the methods share these terms.", "rates": "Transition-state theory from the free reactants over each saddle, with Eckart's tunnelling. That is in series with their meeting, as hard spheres 5 Å across, and with the products' parting, by detailed balance with such a meeting (or for a single product, with its falling apart at kT/h). They're forward rates, in the limit of high pressure, with any complex in a steady state. An error of 10 kJ/mol changes one eightfold at 300 °C. The shared entropies' error can be tenfold too, and isn't in the spread."}, "known_errors": ["Against measurements on small molecules, ωB97M-V missed three of our five marks. Its reaction enthalpies are off by 7 kJ/mol on average (8%) in 27 cases with no transition metal, which passed, and by 20 (24%) in 14 with one, which missed. Its 16 rates of abstraction are off threefold on average, which passed. Its 12 other rates are off twentyfold, and their changes between like cases by 106%, which missed. The worst are its only two of transition metals: Ti(NMe2)4 with NH3 is ten million times too slow, for no known reason, and Fe(CO)4 with H2, which changes spin, 20,000 times too fast. Its 20 activation energies are off by 7 kJ/mol (42%), which missed. In that order CCSD(T), which lacks that Ti case, is off by 6%, 16%, elevenfold, eightfold and 21%. Four more cases have no calculated rate. Nearly all the rates are of silanes and germanes, and none is of Mo, W, Ru, Rh or Ir, nor of an exchange between centres, a silylation, an addition to an oxo or a transfer of O.", "In 47 random cases with a rate, most of them small, a separate search from other random starts gave one over ten times higher in 1 (2%), by 300,000 times, and over ten times lower in 2.", "DFT refines only the potential's lowest saddle for a stage, unless that fails. "], "molecules": {"Ni(dmap)2": {"spin": "singlet", "other_spins_over_it_kJ_mol": {"triplet": {"ωB97M-V": 12.9, "PW6B95-D3(BJ)": 12.9, "PBE0-D3(BJ)": 5.3, "r²SCAN-D4": 21.1}}, "reacting_bonds": ["Ni–O 1.84 Å, order 0.71; summed over that group's 2 donor atoms, 1.19"], "charges_e": ["Ni +0.17"], "dipole_D": 0.41, "symmetry_number": 2}, "(CH3)2NNH2": {"spin": "singlet", "reacting_bonds": ["H–N 1.01 Å, order 0.99"], "dipole_D": 1.7, "symmetry_number": 1}, "Ni(CH3N(CH3)NH)(dmap)": {"spin": "singlet", "other_spins_over_it_kJ_mol": {"triplet": {"ωB97M-V": 24.3, "PW6B95-D3(BJ)": 24.4, "PBE0-D3(BJ)": 15.6, "r²SCAN-D4": 39.1}}, "reacting_bonds": ["Ni–N 1.85 Å, order 0.56; summed over that group's 2 donor atoms, 1.33"], "charges_e": ["Ni +0.10"], "dipole_D": 2.61, "symmetry_number": 1}, "Hdmap": {"spin": "singlet", "reacting_bonds": ["H–O 0.97 Å, order 0.96"], "dipole_D": 2.67, "symmetry_number": 1}}, "reaction_enthalpy_at_298_K_kJ_mol": {"ωB97M-V": 75.9, "PW6B95-D3(BJ)": 71.9, "PBE0-D3(BJ)": 67.8, "r²SCAN-D4": 61.9, "range": "14.0 kJ/mol, 20% of their mean size", "signs": "agree"}, "of_which_zero_point_kJ_mol": -3.0, "reaction_entropy_at_298_K_J_mol_K": 32.2, "ωB97M-V_reaction_free_energy_at_1_bar_kJ_mol": {"100 °C": 64.3, "200 °C": 61.5, "300 °C": 58.8, "400 °C": 56.1}, "paths": [{"whole_spin": "singlet", "tries": 160, "path": "The lowest found. A lower one may exist.", "stages": [{"repeated": "So it was repeated in ωB97X-V, which gave any structure and vibrations here. ", "saddle_between": "the reactants' complex and the products' complex, by descents on the potential, whose saddle is like this one", "imaginary_mode_cm-1": "833i", "enthalpy_over_the_free_reactants_at_298_K_kJ_mol": {"ωB97M-V": 53.9, "PW6B95-D3(BJ)": 56.7, "PBE0-D3(BJ)": 48.1, "r²SCAN-D4": 47.3, "range": "9.4 kJ/mol, 18% of their mean size", "signs": "agree"}, "of_which_zero_point_kJ_mol": -13.5, "entropy_at_298_K_J_mol_K": -180.7, "parting": ["Ni–O 1.94 Å, order 0.51; summed over that group's 2 donor atoms, 0.53", "H–N 1.39 Å, order 0.36"], "forming": ["Ni–N 1.95 Å, order 0.65", "H–O 1.14 Å, order 0.58"], "charge_on_the_first_reactants_atoms_e": 0.02, "structure_Å": "Ni 0.00 0.00 0.00; C 0.53 -3.88 1.04; H 0.95 -4.36 1.95; H -0.41 -4.39 0.78; H 1.24 -4.01 0.21; C 0.25 -2.39 1.26; H -0.44 -2.31 2.13; O -0.29 -1.82 0.12; C 1.53 -1.63 1.60; H 1.95 -1.88 2.60; H 2.29 -1.86 0.83; N 1.25 -0.17 1.52; C 2.51 0.59 1.36; H 2.28 1.65 1.21; H 3.05 0.22 0.48; H 3.15 0.45 2.25; C 0.55 0.30 2.72; H 1.18 0.16 3.62; H 0.32 1.37 2.61; H -0.39 -0.25 2.85; C -3.19 0.05 -2.79; H -3.21 1.11 -3.08; H -2.65 -0.52 -3.56; H -4.24 -0.32 -2.75; C -2.51 -0.13 -1.44; H -2.51 -1.20 -1.16; O -1.14 0.26 -1.55; C -3.22 0.69 -0.35; H -4.30 0.44 -0.35; H -3.14 1.76 -0.63; N -2.64 0.53 0.98; C -3.04 1.62 1.86; H -4.14 1.65 2.02; H -2.73 2.59 1.43; H -2.56 1.51 2.84; C -2.99 -0.76 1.56; H -2.57 -0.84 2.58; H -2.55 -1.57 0.96; H -4.09 -0.90 1.64; C 1.76 1.95 -1.87; H 2.68 2.47 -2.19; H 1.05 1.89 -2.73; H 2.02 0.92 -1.59; N 1.19 2.64 -0.73; C 0.82 4.00 -1.09; H 1.71 4.55 -1.41; H 0.06 4.02 -1.91; H 0.39 4.51 -0.21; N 0.01 1.92 -0.33; H -0.86 1.32 -1.23; H -0.38 2.42 0.47"}], "lowest_complexes_found": [{"what": "the reactants' complex", "enthalpy_over_the_free_reactants_at_298_K_kJ_mol": {"ωB97M-V": -38.8, "PW6B95-D3(BJ)": -36.8, "PBE0-D3(BJ)": -35.6, "r²SCAN-D4": -33.8, "range": "5.0 kJ/mol, 14% of their mean size", "signs": "agree"}, "entropy_at_298_K_J_mol_K": -177.4, "parting": ["Ni–O 1.86 Å, order 0.66; summed over that group's 2 donor atoms, 1.15", "H–N 1.02 Å, order 0.96"], "forming": ["Ni–N 3.11 Å, order 0.00", "H–O 2.17 Å, order 0.08"], "charge_on_the_first_reactants_atoms_e": -0.03}]}], "rates": {"°C": [100, 200, 300, 400], "log10_rate_constant_cm3_per_molecule_and_s": {"ωB97M-V": [-23.5, -21.9, -20.8, -20.0], "PW6B95-D3(BJ)": [-23.9, -22.2, -21.0, -20.2], "PBE0-D3(BJ)": [-22.7, -21.2, -20.2, -19.5], "r²SCAN-D4": [-22.6, -21.1, -20.2, -19.5], "range": [1.3, 1.1, 0.8, 0.7]}, "ωB97M-V_log10_chance_per_collision": [-14.0, -12.4, -11.4, -10.6], "ωB97M-V_limited_at_300_°C_by": "a saddle", "ωB97M-V_tunnelling_factor_at_the_highest_saddle": [1.0, 1.0, 1.0, 1.0]}, "doubts": ["Some of these results are doubtful; see the notes after them."], "notes_on_the_results": {"doubts": ["The singlet saddle mixes spins (⟨S²⟩ is 0.25 in ωB97M-V, for 0), so one determinant describes it poorly, and nothing was projected out.", "On the potential the singlet saddle's descent towards the reactants stops in a strained form, about 22 kJ/mol over them. The way between the two wasn't sought, so the barrier may be higher."]}, "run_times": ["search over shapes, conformers and spins, with the learned potential OrbMol-v2, 2 runs (31 to 39 atoms): 213 to 266 s each on 16 vCPUs (AMD EPYC).", "ωB97X-D3(BJ) relaxations and vibrations, and single points in four functionals, in PySCF (39 atoms): 8,293 s on 32 vCPUs (AMD EPYC).", "search over shapes, conformers and spins, with the learned potential OrbMol-v2, 2 runs (12 to 20 atoms): 20 to 74 s each on 4 vCPUs (AMD EPYC, Intel Xeon).", "ωB97X-D3(BJ) relaxations and vibrations, and single points in four functionals, in PySCF (12 atoms): 291 s on 4 vCPUs (AMD EPYC).", "ωB97X-D3(BJ) relaxations and vibrations, and single points in four functionals, in PySCF (31 atoms): 7,209 s on 16 vCPUs (AMD EPYC).", "ωB97X-D3(BJ) relaxations and vibrations, and single points in four functionals, in PySCF (20 atoms): 757 s on 8 vCPUs (AMD EPYC).", "search for a reaction's path, with the learned potential OrbMol-v2 (51 atoms): 3,068 s on 16 vCPUs (Intel Xeon).", "ωB97X-D3(BJ) saddle search and vibrations, and single points in four functionals, in PySCF (51 atoms): 40,137 s on 32 vCPUs (AMD EPYC).", "ωB97X-V saddle search and vibrations, and single points in four functionals, in PySCF (51 atoms): 49,024 s on 32 vCPUs (Intel Xeon).", "ωB97X-D3(BJ) relaxation of a complex, its vibrations, and single points in four functionals, in PySCF (51 atoms): 34,599 s on 32 vCPUs (AMD EPYC).", "search for a reaction's path, with the learned potential OrbMol-v2 (51 atoms): 3,960 s on 32 vCPUs (AMD EPYC)."]}